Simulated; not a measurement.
{"formula": "FrAlSe2", "space_group": "C2/c", "property": "Bader charges", "method": {"name": "r²SCAN+rVV10, with Bader's analysis of the density", "program": "our DFT code", "known_error": "In our tests on over 100 crystals, our DFT code's and VASP's mean charges of an element differed by 0.01 e in the median, and by about 0.3 e at most, in perchlorates, where our DFT code's match a calculation with all the electrons."}, "notes": ["A Bader charge is not an oxidation state: in a salt it's usually smaller, and in an alloy it also counts how the atoms share the space.", "Our own script averages the atoms' charges, and gives any maximum of the density on a bond between two like atoms of a non-metal or metalloid to those atoms.", "The values leave out spin–orbit coupling.", "The remaining notes are on the crystal's structure and ground state.", "Nearly all the compounds of Fr from which the hull is built are copies of like elements' compounds, so a missing competing phase is likelier than usual.", "The gap in r²SCAN+rVV10 is typically 20 to 30% too narrow, by our tests."], "values": {"mean_charges_e": {"Fr": 0.83, "Al": 2.24, "Se": -1.53}, "mean_basin_volumes_Å3": {"Fr": 44.2, "Al": 6.0, "Se": 43.7}}, "structure": {"cell": {"a": 7.717, "b": 12.805, "c": 6.061, "beta": 112.93}, "sites": [["Fr", "4e", 0, 0.1441, 0.25], ["Al", "4e", 0, 0.502, 0.25], ["Se", "8f", 0.1834, 0.3973, 0.0943]], "relaxed_in": "r²SCAN+rVV10", "starting_structure": "a guess, made by putting other elements into another crystal's structure, with its cell estimated from like compounds, by learned potentials and a fit to DFT's volumes"}, "ground_state": {"method": "r²SCAN+rVV10", "program": "our DFT code", "energy_above_hull_meV_per_atom": 0, "magnetic_order": "none"}, "run_times": {"this_property": ["Our DFT code, r²SCAN+rVV10 single point with Bader charges (8 atoms, 150 k-points): 52 s on 4 vCPUs (Intel Xeon)."]}}